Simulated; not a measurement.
{"formula": "GdReH9", "space_group": "P6_3/mmc", "property": "magnetic ground state among collinear orders", "method": {"name": "r²SCAN", "program": "dft", "known_error": "On compounds whose moments are Gd's in our tests, it told rightly whether a magnet has a net moment or is an antiferromagnet in 74 of 88, and gave a net moment to 14 of the 68 antiferromagnets. Its competing phases and elements may have used any of our builds. Put on one zero, their energies agreed within 0.13 meV per atom in nine of ten, but about one magnetic run in fifty ended in another state."}, "notes": ["The moments are spins alone, and a site's is that within a sphere whose radius is about 0.4 of its atom's shortest bond.", "The values with spin–orbit coupling rest on a further run, with no atom moved and the spins started along c. All the others leave it out.", "The ground state's two gaps alone don't show whether spin–orbit coupling has inverted the bands."], "caution": "Some of these results are doubtful; see the notes after them.", "values": {"magnetic_order": "antiferromagnetic", "kind_of_order_is_decided_in_this_method": true, "net_moment_μB_per_formula_unit": 0.0, "site_moments_μB": {"Gd": [6.88, -6.88]}, "with_spin_orbit": {"sizes_of_spin_moments_μB": {"Gd": 6.86}}, "without_it_on_the_same_k_points": {"sizes_of_spin_moments_μB": {"Gd": 6.88}}, "list_of_orders": [{"order": "the ground state's order (spins opposed in all of the Gd–Gd pairs at 4.35 Å and 2/3 at 4.75 Å)", "energy_meV_per_magnetic_atom": -38}, {"order": "spins opposed in all of the Gd–Gd pairs at 4.35 Å and none at 4.75 Å", "energy_meV_per_magnetic_atom": -33}, {"order": "spins opposed in half of the Gd–Gd pairs at 4.35 Å and none at 4.75 Å", "energy_meV_per_magnetic_atom": -13.6}, {"order": "parallel spins", "energy_meV_per_magnetic_atom": 0}]}, "structure": {"cell": {"a": 4.821, "c": 8.51}, "sites": [["Gd", "2a", 0, 0, 0], ["Re", "2c", "1/3", "2/3", 0.25], ["H", "6h", 0.13, 0.26, 0.25], ["H", "12k", 0.4784, 0.9568, 0.1085]], "relaxed_in": "r²SCAN", "starting_structure": "a guess, made by putting other elements into another crystal's structure, and relaxing or resizing it with learned potentials"}, "ground_state": {"method": "r²SCAN", "program": "dft", "energy_above_hull_meV_per_atom": 47}, "notes_on_the_results": {"notes": ["By their coarse meshes of k-points, the list's energies can be several meV off.", "Spins are opposed in all of the Gd–Gd pairs at 4.25 Å and in 2/3 at 4.82 Å. The spins form alternating (102) layers, 3.0 Å apart.", "This is the lowest state found from six collinear starts. The list's distances and energies, per Gd, are from rougher runs with fewer k-points, on the structure relaxed from parallel spins. With the two compared states relaxed and with the full k-points, this state lies 61 meV per Gd below parallel spins. The list leaves out further states, from +2.6 up.", "In its magnetic order, a distortion strains the crystal by up to 0.5% and shifts atoms by up to 0.07 Å, which is averaged out in the structure that is given. Before that averaging, Gd has 18 H at 2.38 to 2.61 Å.", "In r²SCAN, a gap as narrow as this crystal's is often half the real one, or less."]}}